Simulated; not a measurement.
{"formula": "Ti3In5", "space_group": "P2_1/m", "property": "orbital make-up of the electronic states", "method": {"name": "r²SCAN, with Löwdin's projections of the states", "program": "our DFT code", "known_error": "In our tests on 61 crystals, our DFT code and VASP agreed within 0.05 eV on a centre and 1 point on a share nine times in ten, but another choice of orbitals often changes a share by 10 to 60% of itself, and typically moves a centre by 0.1 eV, or by 0.3 for an early metal's d and 0.7 for a metal's p."}, "notes": ["Our DFT code projects the states on free atoms' orbitals, made orthogonal by Löwdin's method, and our own script averages over energy, so counts and shares are approximate.", "A shell's centre is the mean energy of the middle 80% of its filled states, over all its element's atoms, and its marks are the means around their 10% and 90% points. Its count includes its share of the bonds, so a formally empty shell has one too.", "Energies are from the Fermi level, and states are counted down to −17 eV. A shell may have gaps between its marks, so its centre is a mean and needn't be a level. Weight in a distant band can pull a mark far out, and the centre too.", "Densities of states are of both spins, and are converged to about 5%, except beside narrow peaks and in dips. Those at the Fermi level are averaged over about 0.1 eV, so beside a steep edge they take in its tail.", "The rest of the states lies in shells that aren't named, such as most elements' outer s, or in no orbital, as between the atoms. Most metals' empty p shells aren't projected on, so their neighbours' counts and shares take in part of that weight.", "These states are calculated without spin–orbit coupling, which would split In 5p."], "caution": "The crystal's structure or ground state is in some doubt; see the notes after the results.", "values": {"filled_shells": {"Ti 3d": {"electrons_per_atom": 3.0, "centre_eV": -1.31, "lower_mark_eV": -4.0, "upper_mark_eV": -0.2}, "In 5s": {"electrons_per_atom": 1.1, "centre_eV": -6.04, "lower_mark_eV": -9.3, "upper_mark_eV": -2.1}, "In 5p": {"electrons_per_atom": 2.2, "centre_eV": -3.52, "lower_mark_eV": -7.8, "upper_mark_eV": -0.9}}, "states_at_the_fermi_level_per_eV_per_atom": 0.54, "mean_states_per_eV_per_atom_in_ranges_from_the_fermi_level": {"−1.5 to 0 eV": 0.69, "−0.3 to 0 eV": 0.64, "0 to 0.3 eV": 0.58, "0 to 1.5 eV": 1.03}, "shares_at_the_fermi_level_percent": {"Ti 3d": 73, "In 5p": 19, "In 5s": 4, "the rest": 4}, "states_at_the_fermi_level_per_eV_per_atom_of_its_element": {"Ti 3d": 1.04, "In 5s": 0.035, "In 5p": 0.16}}, "structure": {"cell": {"a": 5.821, "b": 9.466, "c": 6.059, "beta": 102.28}, "sites": [["Ti", "2e", 0.0345, 0.25, 0.166], ["Ti", "4f", 0.2378, 0.5218, 0.6684], ["In", "2e", 0.0068, 0.25, 0.6307], ["In", "2e", 0.4697, 0.25, 0.5091], ["In", "2e", 0.4964, 0.25, 0.0172], ["In", "4f", 0.229, 0.5281, 0.1705]], "relaxed_in": "r²SCAN", "starting_structure": "a guess, made by putting other elements into a known structure and scaling its cell"}, "ground_state": {"method": "r²SCAN", "program": "our DFT code", "energy_above_hull_meV_per_atom": 170, "magnetic_order": "antiferromagnetic"}, "notes_on_the_results": {"notes": ["Within 1.5 eV of the Fermi level the density of states, per eV and atom and averaged over about 0.1 eV, is highest (1.53) at +1.40 eV. Within 1.5 eV of the Fermi level it is lowest (0.51) at +0.05 eV.", "The remaining notes are on the crystal's structure and ground state.", "The crystal's relaxation began in space group Cmcm with 16 atoms in the primitive cell, and didn't keep that symmetry.", "Another structure of this formula, one built by analogy with a form of Ti₃Al₅, in space group Pmmm, lies 98 meV per atom below the crystal.", "Only some starts reach its moments, and DFT often gives such a metal moments that the real one lacks, so this one's may not be real.", "The pattern of the opposed spins is in doubt, since the order that was lowest in rougher runs seems to lack a change of structure by which the ground state gained."]}, "run_times": {"this_property": ["Our DFT code, r²SCAN single point with density of states (32 atoms, 72 k-points, 462-point k-mesh for the density of states, spin-polarised): 8.0 min on 16 vCPUs (Intel Xeon)."]}}